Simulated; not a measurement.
{"material": "Pnnm OsAs₂(101) on P-4m2 InGaAs₂(100) [zincblende (110)]", "family": "junctions of semiconductors and insulators", "design": {"substrate": "InGaAs2", "film": "OsAs2", "fit": 1}, "method": "One abrupt interface between two stoichiometric slabs in vacuum, at 0 K, with the film strained to the substrate. Indices are on the axes of each space group's standard setting. Each crystal was relaxed beforehand in r²SCAN+rVV10 in VASP. The learned potential PET-MAD ranked its faces and endings, and with D3 chose the arrangement, and but for magnetic metals and some other magnets set the film's thinning and inner displacements and each slab's far face, which DFT holds as they are. r²SCAN+rVV10 in our DFT code (PAW, 480 eV, dipole correction) relaxed up to 6 Å on each side of the interface, and the same atoms of each slab alone, for up to three pairs of endings. The values are those of the pair with the highest work of separation less the cost of its two cuts, which is the potential's less what the bare slabs gain in DFT. Band edges are those of the unstrained bulk crystals in HSE06, plus any spin–orbit shift from r²SCAN in VASP, lined up by the atoms' potentials in each slab's middle, and followed to the interface along any field there.", "check_against_measurements": {"summary": "The valence offsets were compared with published measurements on 103 pairs, whatever face was measured, and the conduction offsets on 40, many of them derived from measured gaps. They were 0.91 and 0.93 eV off (root mean square). Half of the valence offsets were within 0.38 eV, but 19 missed by over 1 eV, and the worst by 3.9 eV. Sorted afterwards, those with a face that is said to be made neutral by a partly filled plane, or with a warning of a field, did no better than predicting no change, and those with a gap of over 6 eV were about 1.2 eV off. The work and the dipole are unchecked. About a fifth of the library was added after this comparison: most of its magnets, ordered alloys and semimetals, every crystal of over 24 atoms, and those with Pr, Nd or a noble gas.", "properties": {"valence offset": {"bar": "missed, with a mean error in a change of 0.92 eV, against a bar of 0.35 and 1.76 for predicting no change", "least_change_taken_as_resolved": "0.95 eV"}, "conduction offset": {"bar": "missed, with a mean error in a change of 0.70 eV, against a bar of 0.35 and 1.42 for predicting no change", "least_change_taken_as_resolved": "0.95 eV"}}}, "warnings": ["Under this face, InGaAs₂'s ordered cell has planes with unlike shares of In and Ga, where a random alloy's are alike. So its bare levels and the values belong to this ordering and ending, and needn't be the alloy's.", "InGaAs₂ is a small ordered cell, which stands for a crystal whose mixed atoms are usually disordered. Its gap and band edges may differ from a random one's by a few tenths of an eV.", "Nothing tests how far the two crystals would react in time, or whether this interface could be grown. Other faces, endings or oxygen contents can give very different values."], "caution": "Some of these results are doubtful; see the notes after them.", "substrate": {"formula": "InGaAs2", "space_group": "P-4m2", "lattice_lengths_A": [4.129, 4.129, 5.929], "face": "(100)", "cells_in_the_ending": 1, "outer_planes_before_relaxing": "InAs, GaAs at 2.1 Å", "on_the_relaxed_bare_face": "each element's outermost atom lies at a depth of 0.0 Å for As, 0.6 Å for In and 2.2 Å for Ga", "hse06_gap_eV": 0.56, "r2scan_rvv10_gap_without_spin_orbit_coupling_eV": 0.33, "spin_orbit_coupling_included": true, "bare_ionisation_energy_eV": 4.94, "bare_electron_affinity_eV": 4.38}, "film": {"formula": "OsAs2", "space_group": "Pnnm", "lattice_lengths_A": [5.411, 6.197, 3.027], "face": "(101)", "cells_in_the_ending": 1, "outer_planes_before_relaxing": "As₂, Os₂ at 0.5 Å, As₂ at 0.9 Å, As₂ at 2.6 Å", "on_the_relaxed_bare_face": "each element's outermost atom lies at a depth of 0.0 Å for As and 0.6 Å for Os", "note": "The lattice lengths are the unstrained crystal's, and the bare levels the strained film's.", "hse06_gap_eV": 1.25, "r2scan_rvv10_gap_without_spin_orbit_coupling_eV": 0.81, "spin_orbit_coupling_included": true, "bare_ionisation_energy_eV": 5.27, "bare_electron_affinity_eV": 4.02}, "fit": "2 cells of OsAs₂(101) on 3 of InGaAs₂(100), with [010] along [001], in 73.4 Å² and 180 atoms; the film is strained by −0.1% and −4.3% in the plane and +0.7% along its normal", "values": {"valence_offset_eV": -0.14, "conduction_offset_eV": 0.55, "work_of_separation_J_per_m2": 1.54, "shortest_distance_across_A": 2.44, "interface_dipole_eV": 0.19, "alignment": "between types I and II, as the two valence edges are nearly level"}, "standard_errors": {"work_of_separation_J_per_m2": 0.06, "valence_offset_eV": 0.02, "conduction_offset_eV": 0.02, "interface_dipole_eV": 0.14, "shortest_distance_across_A": 0.03}, "definitions": {"valence_offset_eV": "The film's valence edge less the substrate's.", "conduction_offset_eV": "The film's conduction edge less the substrate's.", "work_of_separation_J_per_m2": "The energy to part the interface into two relaxed slabs, with the film still strained.", "shortest_distance_across_A": "The shortest distance between an atom of the substrate and one of the film.", "interface_dipole_eV": "How far joining raises the film's levels against the substrate's, from where a common vacuum level puts them.", "standard_errors": "Rough allowances for tied endings, a field in a slab, charge in r²SCAN's bands or a semimetal's gap on the k-mesh. They aren't statistical, and leave out the method's own error."}, "search": ["the learned potential PET-MAD, with D3's dispersion, relaxed 32 placings of 2 pairs of endings, and has a work of separation of 1.43 J/m² for this one", "InGaAs₂ ends, before relaxing and in one cell of its face, in InAs, GaAs at 2.1 Å", "OsAs₂ ends, before relaxing and in one cell of its face, in As₂, Os₂ at 0.5 Å, As₂ at 0.9 Å, As₂ at 2.6 Å", "InGaAs₂'s indices are on its ordered cell's axes, and its (100) is the (110) face of its parent zincblende"], "other_endings": ["in the same DFT with InGaAs₂ ending in GaAs, InAs at 2.1 Å, which ranks 0.12 J/m² behind: valence offset −0.18 eV, conduction offset +0.51 eV, dipole −0.09 eV and work of separation 1.42 J/m², with a bare ionisation energy of 5.18 eV for InGaAs₂ and As–Ga nearest across (its joined cell's furthest atom, of Ga, moved 0.39 Å; less sure, for states deep in a bare slab's gap)", "another pair of endings ties with the first, in this ranking or in the potential's alone, so its values could have come first"], "bonding": "shortest distance across 2.44 Å (As–As, the film's atom first); contacts within 1.17 times their covalent radii and 0.7 Å of both atoms' shortest: As–As 2.7 per nm² at 2.44–2.48 Å, Os–As 2.7 per nm² at 2.59–2.79 Å, Os–In 5.4 per nm² at 2.67–3.20 Å, As–In 4.1 per nm² at 2.82–2.99 Å", "structure": {"cell_A": [[0.0, 5.929, 0.0], [-12.386, 0.0, 0.0], [0.0, 0.0, 60.48]], "symbols": "Ga As In As Ga As In As Ga As In As Ga As In As Ga As In As Ga As In As Ga As In As Ga As In As Ga As In As Ga As In As Ga As In As Ga As In As Ga As In As Ga As In As Ga As In As Ga As In As Ga As In As Ga As In As As As Os Os As As As As Os Os As As As As Os Os As As As As Os Os As As As As Os Os As As As As Os Os As As As As Os Os As As As As Os Os As As As As Os Os As As As As Os Os As As As As Os Os As As As As Os Os As As As As Os Os As As As As Os Os As As As As Os Os As As As As Os Os As As As As Os Os As As As As Os Os As As", "substrate_atoms": 72, "positions_from_the_learned_potential_A": [[-6.2, 2.57, 7.4], [-8.26, 1.47, 6.63], [-8.26, 0.03, 8.87], [-6.19, 4.35, 9.06], [-6.19, 2.94, 11.11], [-8.26, 1.56, 11.04], [-8.26, 0.0, 13.14], [-6.19, 4.33, 13.14], [-6.19, 2.96, 15.21], [-8.26, 1.6, 15.21], [-8.26, 0.0, 17.27], [-6.19, 4.33, 17.27], [-6.19, 2.96, 19.33], [-8.26, 1.6, 19.33], [-8.26, 0.0, 21.4], [-6.19, 4.33, 21.4], [-6.19, 2.96, 23.46], [-8.26, 1.6, 23.46], [-8.26, 0.05, 25.57], [-6.22, 4.31, 25.57], [-6.12, 2.87, 27.61], [-8.3, 1.72, 27.61], [-8.27, 0.19, 29.69], [-6.22, 4.31, 29.67], [-2.07, 2.57, 7.4], [-4.13, 1.47, 6.63], [-4.13, 0.03, 8.87], [-2.07, 4.35, 9.06], [-2.06, 2.94, 11.11], [-4.13, 1.56, 11.04], [-4.13, 0.0, 13.14], [-2.06, 4.33, 13.14], [-2.06, 2.96, 15.21], [-4.13, 1.6, 15.21], [-4.13, 0.0, 17.27], [-2.06, 4.33, 17.27], [-2.06, 2.96, 19.33], [-4.13, 1.6, 19.33], [-4.13, 0.0, 21.4], [-2.06, 4.33, 21.4], [-2.06, 2.96, 23.46], [-4.13, 1.6, 23.46], [-4.18, 5.91, 25.5], [-2.08, 4.37, 25.45], [-2.07, 2.84, 27.35], [-4.1, 1.46, 27.63], [-3.86, 5.8, 29.81], [-1.84, 4.23, 29.3], [-10.33, 2.57, 7.4], [-0.0, 1.47, 6.63], [-12.39, 0.03, 8.87], [-10.32, 4.35, 9.06], [-10.32, 2.94, 11.11], [-12.38, 1.56, 11.04], [0.0, 0.0, 13.14], [-10.32, 4.33, 13.14], [-10.32, 2.96, 15.21], [0.0, 1.6, 15.21], [0.0, 0.0, 17.27], [-10.32, 4.33, 17.27], [-10.32, 2.96, 19.33], [0.0, 1.6, 19.33], [0.0, 0.0, 21.4], [-10.32, 4.33, 21.4], [-10.32, 2.96, 23.46], [0.0, 1.6, 23.46], [-12.35, 5.91, 25.52], [-10.29, 4.34, 25.53], [-10.38, 3.17, 27.71], [-12.34, 1.68, 27.49], [-0.33, 0.4, 29.7], [-10.54, 4.71, 29.68], [-6.35, 0.29, 53.85], [-9.44, 4.82, 53.84], [-5.46, 4.1, 53.27], [-8.55, 1.01, 53.27], [-10.81, 1.86, 53.13], [-7.72, 3.25, 53.13], [-7.79, 0.3, 51.17], [-10.89, 4.81, 51.16], [-6.98, 4.03, 50.7], [-10.07, 1.08, 50.7], [-6.13, 1.86, 50.27], [-9.23, 3.25, 50.27], [-9.26, 0.3, 48.52], [-6.17, 4.82, 48.52], [-8.44, 4.03, 48.06], [-5.35, 1.07, 48.06], [-7.62, 1.84, 47.6], [-10.72, 3.26, 47.6], [-10.74, 0.3, 45.86], [-7.65, 4.82, 45.86], [-9.92, 4.03, 45.4], [-6.82, 1.07, 45.4], [-9.1, 1.84, 44.94], [-6.0, 3.26, 44.94], [-6.02, 0.3, 43.2], [-9.12, 4.82, 43.2], [-5.2, 4.03, 42.74], [-8.3, 1.07, 42.74], [-10.58, 1.84, 42.28], [-7.48, 3.26, 42.28], [-7.5, 0.3, 40.54], [-10.6, 4.82, 40.54], [-6.68, 4.03, 40.08], [-9.78, 1.07, 40.08], [-5.86, 1.84, 39.62], [-8.95, 3.26, 39.62], [-8.98, 0.3, 37.88], [-5.88, 4.82, 37.89], [-8.16, 4.03, 37.42], [-5.06, 1.07, 37.42], [-7.34, 1.84, 36.96], [-10.43, 3.26, 36.96], [-10.45, 0.28, 35.23], [-7.34, 4.81, 35.22], [-9.62, 4.03, 34.77], [-6.51, 1.07, 34.78], [-8.79, 1.83, 34.33], [-5.67, 3.27, 34.26], [-5.72, 0.32, 32.52], [-8.82, 4.8, 32.54], [-11.03, 3.97, 32.09], [-8.0, 1.07, 32.2], [-10.21, 1.82, 31.74], [-7.17, 3.21, 31.65], [-0.16, 0.29, 53.85], [-3.25, 4.82, 53.84], [-11.65, 4.1, 53.27], [-2.36, 1.01, 53.27], [-4.62, 1.86, 53.13], [-1.53, 3.25, 53.13], [-1.6, 0.3, 51.17], [-4.7, 4.81, 51.16], [-0.78, 4.03, 50.7], [-3.88, 1.08, 50.7], [-12.32, 1.86, 50.27], [-3.04, 3.25, 50.27], [-3.07, 0.3, 48.52], [-12.36, 4.82, 48.52], [-2.25, 4.03, 48.06], [-11.54, 1.07, 48.06], [-1.43, 1.84, 47.6], [-4.53, 3.26, 47.6], [-4.55, 0.3, 45.86], [-1.45, 4.82, 45.86], [-3.73, 4.03, 45.4], [-0.63, 1.07, 45.4], [-2.91, 1.84, 44.94], [-12.19, 3.26, 44.94], [-12.22, 0.3, 43.2], [-2.93, 4.82, 43.2], [-11.4, 4.03, 42.74], [-2.11, 1.07, 42.74], [-4.38, 1.84, 42.28], [-1.29, 3.26, 42.28], [-1.31, 0.3, 40.54], [-4.41, 4.82, 40.54], [-0.49, 4.03, 40.08], [-3.58, 1.07, 40.08], [-12.05, 1.84, 39.62], [-2.76, 3.26, 39.62], [-2.78, 0.3, 37.88], [-12.08, 4.82, 37.89], [-1.96, 4.03, 37.42], [-11.25, 1.07, 37.42], [-1.14, 1.84, 36.96], [-4.24, 3.26, 36.96], [-4.24, 0.3, 35.22], [-1.15, 4.81, 35.22], [-3.42, 4.03, 34.76], [-0.33, 1.07, 34.77], [-2.59, 1.85, 34.25], [-11.9, 3.26, 34.25], [-11.89, 0.26, 32.52], [-2.62, 4.81, 32.52], [-4.91, 4.04, 32.09], [-1.76, 1.08, 32.13], [-4.04, 1.85, 31.59], [-1.0, 3.28, 31.47]], "relaxed_positions_A": [[-6.2, 2.57, 7.4], [-8.26, 1.47, 6.63], [-8.26, 0.03, 8.87], [-6.19, 4.35, 9.06], [-6.19, 2.94, 11.11], [-8.26, 1.56, 11.04], [-8.26, 0.0, 13.14], [-6.19, 4.33, 13.14], [-6.19, 2.96, 15.21], [-8.26, 1.6, 15.21], [-8.26, 0.0, 17.27], [-6.19, 4.33, 17.27], [-6.19, 2.96, 19.33], [-8.26, 1.6, 19.33], [-8.26, 0.0, 21.4], [-6.19, 4.33, 21.4], [-6.19, 2.96, 23.46], [-8.26, 1.6, 23.46], [-8.25, 0.05, 25.57], [-6.2, 4.3, 25.57], [-6.13, 2.86, 27.62], [-8.32, 1.74, 27.59], [-8.22, 0.21, 29.67], [-6.24, 4.3, 29.65], [-2.07, 2.57, 7.4], [-4.13, 1.47, 6.63], [-4.13, 0.03, 8.87], [-2.07, 4.35, 9.06], [-2.06, 2.94, 11.11], [-4.13, 1.56, 11.04], [-4.13, 0.0, 13.14], [-2.06, 4.33, 13.14], [-2.06, 2.96, 15.21], [-4.13, 1.6, 15.21], [-4.13, 0.0, 17.27], [-2.06, 4.33, 17.27], [-2.06, 2.96, 19.33], [-4.13, 1.6, 19.33], [-4.13, 0.0, 21.4], [-2.06, 4.33, 21.4], [-2.06, 2.96, 23.46], [-4.13, 1.6, 23.46], [-4.18, 5.93, 25.54], [-2.1, 4.35, 25.46], [-2.09, 2.82, 27.35], [-4.12, 1.43, 27.74], [-3.78, 5.68, 29.89], [-1.73, 4.25, 29.26], [-10.33, 2.57, 7.4], [-0.0, 1.47, 6.63], [-12.39, 0.03, 8.87], [-10.32, 4.35, 9.06], [-10.32, 2.94, 11.11], [-12.38, 1.56, 11.04], [0.0, 0.0, 13.14], [-10.32, 4.33, 13.14], [-10.32, 2.96, 15.21], [0.0, 1.6, 15.21], [0.0, 0.0, 17.27], [-10.32, 4.33, 17.27], [-10.32, 2.96, 19.33], [0.0, 1.6, 19.33], [0.0, 0.0, 21.4], [-10.32, 4.33, 21.4], [-10.32, 2.96, 23.46], [0.0, 1.6, 23.46], [-12.36, 5.88, 25.51], [-10.28, 4.35, 25.51], [-10.4, 3.19, 27.68], [-12.35, 1.68, 27.46], [-0.21, 0.42, 29.69], [-10.46, 4.7, 29.65], [-6.36, 0.3, 53.82], [-9.46, 4.84, 53.81], [-5.47, 4.12, 53.25], [-8.57, 1.02, 53.25], [-10.83, 1.87, 53.11], [-7.73, 3.27, 53.11], [-7.8, 0.31, 51.14], [-10.9, 4.83, 51.14], [-6.99, 4.04, 50.68], [-10.08, 1.09, 50.68], [-6.14, 1.87, 50.25], [-9.24, 3.27, 50.25], [-9.28, 0.31, 48.5], [-6.18, 4.83, 48.5], [-8.46, 4.05, 48.04], [-5.36, 1.08, 48.04], [-7.64, 1.86, 47.57], [-10.73, 3.27, 47.58], [-10.75, 0.31, 45.84], [-7.66, 4.83, 45.84], [-9.93, 4.05, 45.38], [-6.84, 1.08, 45.38], [-9.11, 1.86, 44.91], [-6.01, 3.27, 44.92], [-6.04, 0.31, 43.18], [-9.14, 4.83, 43.18], [-5.22, 4.05, 42.72], [-8.31, 1.08, 42.72], [-10.59, 1.86, 42.25], [-7.49, 3.27, 42.26], [-7.51, 0.31, 40.52], [-10.61, 4.83, 40.52], [-6.69, 4.05, 40.06], [-9.79, 1.08, 40.06], [-5.87, 1.86, 39.59], [-8.97, 3.27, 39.6], [-8.99, 0.31, 37.86], [-5.9, 4.83, 37.86], [-8.17, 4.05, 37.4], [-5.07, 1.08, 37.4], [-7.35, 1.86, 36.93], [-10.44, 3.27, 36.94], [-10.45, 0.3, 35.22], [-7.35, 4.84, 35.2], [-9.63, 4.05, 34.75], [-6.52, 1.1, 34.75], [-8.81, 1.86, 34.34], [-5.71, 3.29, 34.27], [-5.78, 0.33, 32.48], [-8.85, 4.83, 32.52], [-11.05, 3.98, 32.07], [-8.03, 1.1, 32.18], [-10.23, 1.83, 31.74], [-7.19, 3.25, 31.64], [-0.17, 0.3, 53.82], [-3.26, 4.84, 53.81], [-11.66, 4.12, 53.25], [-2.37, 1.02, 53.25], [-4.63, 1.87, 53.11], [-1.54, 3.27, 53.11], [-1.61, 0.31, 51.14], [-4.71, 4.83, 51.14], [-0.8, 4.04, 50.68], [-3.89, 1.09, 50.68], [-12.33, 1.87, 50.25], [-3.05, 3.27, 50.25], [-3.08, 0.31, 48.5], [-12.38, 4.83, 48.5], [-2.26, 4.05, 48.04], [-11.55, 1.08, 48.04], [-1.44, 1.86, 47.57], [-4.54, 3.27, 47.58], [-4.56, 0.31, 45.84], [-1.47, 4.83, 45.84], [-3.74, 4.05, 45.38], [-0.64, 1.08, 45.38], [-2.92, 1.86, 44.91], [-12.21, 3.27, 44.92], [-12.23, 0.31, 43.18], [-2.94, 4.83, 43.18], [-11.41, 4.05, 42.72], [-2.12, 1.08, 42.72], [-4.4, 1.86, 42.25], [-1.3, 3.27, 42.26], [-1.32, 0.31, 40.52], [-4.42, 4.83, 40.52], [-0.5, 4.05, 40.06], [-3.6, 1.08, 40.06], [-12.07, 1.86, 39.59], [-2.77, 3.27, 39.6], [-2.8, 0.31, 37.86], [-12.09, 4.83, 37.86], [-1.98, 4.05, 37.4], [-11.26, 1.08, 37.4], [-1.16, 1.86, 36.93], [-4.25, 3.27, 36.94], [-4.25, 0.31, 35.19], [-1.15, 4.82, 35.19], [-3.43, 4.06, 34.72], [-0.34, 1.09, 34.73], [-2.6, 1.87, 34.26], [-11.92, 3.28, 34.25], [-11.94, 0.25, 32.52], [-2.61, 4.81, 32.5], [-4.91, 4.05, 32.09], [-1.81, 1.09, 32.03], [-4.04, 1.9, 31.7], [-1.0, 3.29, 31.43]], "largest_force_eV_per_A": 0.062}, "notes_on_the_results": {"warnings": ["Alone, the slab of OsAs₂ has states deep in its gap, as a face that isn't fully reconstructed does. Its bare levels, the dipole and the work may therefore be far from a real surface's, and so may the line-up where the crystals hardly bond."]}, "run_times": ["structure search with the learned potential PET-MAD and D3 (180 atoms): 327 s on 16 vCPUs (AMD EPYC).", "r²SCAN+rVV10 potentials and edges of a bulk crystal in our DFT code, 2 runs (4 to 6 atoms): 6 to 11 s each on 16 vCPUs (AMD EPYC, Intel Xeon).", "HSE06 band edges of a bulk crystal in our DFT code, 2 runs (4 to 6 atoms): 7 to 9 s each on 16 vCPUs (AMD EPYC).", "r²SCAN+rVV10 relaxation of a slab in our DFT code, 5 runs (72 to 180 atoms): 92 to 3,234 s each on 16 vCPUs (AMD EPYC, Intel Xeon).", "r²SCAN+rVV10 single point of a slab in our DFT code, 5 runs (72 to 180 atoms): 69 to 780 s each on 16 vCPUs (AMD EPYC, Intel Xeon)."]}